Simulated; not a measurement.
{"material": "P6₄22 TaSi₂(10-10) on Pnma CaZrO₃(001)", "family": "metals on semiconductors and insulators", "design": {"substrate": "CaZrO3", "film": "TaSi2", "fit": 1}, "method": "One abrupt interface between two stoichiometric slabs in vacuum, at 0 K, with the film strained to the substrate. Indices are on the axes of each space group's standard setting. Each crystal was relaxed beforehand in r²SCAN+rVV10 in VASP. The learned potential PET-MAD ranked its faces and endings, and with D3 chose the arrangement, and but for magnetic metals and some other magnets set the film's thinning and inner displacements and each slab's far face, which DFT holds as they are. r²SCAN+rVV10 in our DFT code (PAW, 480 eV, dipole correction) relaxed up to 6 Å on each side of the interface, and the same atoms of each slab alone, for up to three pairs of endings. The values are those of the pair with the highest work of separation less the cost of its two cuts, which is the potential's less what the bare slabs gain in DFT. Band edges are those of the unstrained bulk crystals in HSE06, plus any spin–orbit shift from r²SCAN in VASP, lined up by the atoms' potentials in each slab's middle, and followed to the interface along any field there.", "check_against_measurements": {"summary": "The barriers were compared with published measurements on 249 pairs, whatever face was measured and with a pair's two barriers related by its measured gap, and were 0.45 eV off for electrons and 0.53 for holes (root mean square), with the largest misses on wide gaps. Their differences between two substrates under one metal beat predicting none, though for electrons only narrowly without the gaps of over 5 eV, but those between two metals on one substrate didn't: they were 0.44 eV off against 0.38, though 70% of those measured at 0.2 eV or more had the right sign. The works were compared with those of 62 pairs, mostly from liquid drops on ceramics or glass and then raised by 28% (the median by which the solid metals' calculated surface energies exceed their liquids' measured surface tensions), and were 0.76 J/m² too high on average, most of all on nitrides, SiC and diamond, and their differences were worse than predicting none (1.04 against 0.54 J/m²). The dipole is unchecked. Where two metals' barriers were calculated to differ by 0.65 eV or more, the measured difference was typically a third of that, so a ranking of metals is the calculation's, and may not hold in real contacts. The 25 electron barriers that were calculated at 0.6 eV or less, with 1.5 eV or more for holes, were 0.5 eV too low on average. About a fifth of the library was added after this comparison: most of its magnets, ordered alloys and semimetals, every crystal of over 24 atoms, and those with Pr, Nd or a noble gas. Eleven electron barriers with those metals, seven of them Cr's, were then 0.77 eV off, or 0.43 without Cr on BN, which was 2.2 eV too low. Three more were stopped unfinished.", "properties": {"electron barrier": {"bar": "missed, with an error in a change of substrate of 0.63 eV, against a bar of 0.40 and 1.31 for predicting no change", "least_change_taken_as_resolved": "0.65 eV"}, "hole barrier": {"bar": "missed, with an error in a change of substrate of 0.80 eV, against a bar of 0.40 and 1.71 for predicting no change", "least_change_taken_as_resolved": "0.8 eV"}}, "failed": {"a barrier's change between two metals on one substrate": "an error of 0.44 eV, against a bar of 0.40 and 0.38 for predicting no change", "work of separation": "an error in a change of 1.04 J/m², against a bar of 0.45 and 0.54 for predicting no change"}}, "known_limit": "Against measurements of liquid metals on crystals with a gap, this method's works of separation did worse than predicting no change. They are those of ideal, clean faces, and can be many times the measured ones, above all on diamond, SiC and nitrides.", "warnings": ["Nothing tests how far the two crystals would react in time, or whether this interface could be grown. Other faces, endings or oxygen contents can give very different values."], "substrate": {"formula": "CaZrO3", "space_group": "Pnma", "lattice_lengths_A": [5.766, 7.999, 5.572], "face": "(001)", "cells_in_the_ending": 1, "outer_planes_before_relaxing": "O₂, O at 0.5 Å, Ca₂Zr₂ at 1.1 Å, O at 1.7 Å", "on_the_relaxed_bare_face": "each element's outermost atom lies at a depth of 0.0 Å for O, 0.5 Å for Ca and 0.8 Å for Zr", "hse06_gap_eV": 5.63, "r2scan_rvv10_gap_without_spin_orbit_coupling_eV": 4.57, "spin_orbit_coupling_included": true, "bare_ionisation_energy_eV": 7.06, "bare_electron_affinity_eV": 1.43}, "film": {"formula": "TaSi2", "space_group": "P6_422", "lattice_lengths_A": [4.767, 4.767, 6.553], "face": "(10-10)", "cells_in_the_ending": 1, "outer_planes_before_relaxing": "Ta, Si₂ at 0.7 Å, Si at 1.3 Å, Ta₂ at 2.1 Å", "on_the_relaxed_bare_face": "each element's outermost atom lies at a depth of 0.0 Å for Ta and 0.4 Å for Si", "note": "The lattice lengths are the unstrained crystal's, and the bare levels the strained film's.", "bare_work_function_eV": 3.81}, "fit": "3 cells of TaSi₂(10-10) on 2 of CaZrO₃(001), with [1-21-3] along [010], in 92.2 Å² and 221 atoms; the film is strained by +0.6% and −2.2% in the plane and +0.4% along its normal", "values": {"electron_barrier_eV": 1.33, "hole_barrier_eV": 4.31, "work_of_separation_J_per_m2": 1.78, "shortest_distance_across_A": 1.74, "interface_dipole_eV": 1.05}, "standard_errors": {}, "definitions": {"electron_barrier_eV": "The substrate's conduction edge less the Fermi level.", "hole_barrier_eV": "The Fermi level less the substrate's valence edge.", "work_of_separation_J_per_m2": "The energy to part the interface into two relaxed slabs, with the film still strained.", "shortest_distance_across_A": "The shortest distance between an atom of the substrate and one of the film.", "interface_dipole_eV": "How far joining raises the film's levels against the substrate's, from where a common vacuum level puts them."}, "search": ["the learned potential PET-MAD, with D3's dispersion, relaxed 32 placings of 2 pairs of endings, and has a work of separation of 1.93 J/m² for this one", "CaZrO₃ ends, before relaxing and in one cell of its face, in O₂, O at 0.5 Å, Ca₂Zr₂ at 1.1 Å, O at 1.7 Å", "TaSi₂ ends, before relaxing and in one cell of its face, in Ta, Si₂ at 0.7 Å, Si at 1.3 Å, Ta₂ at 2.1 Å", "TaSi₂ is chiral, and the search may have laid it in either hand"], "other_endings": ["in the same DFT with TaSi₂ ending in Si₂, Si at 0.7 Å, Ta₂ at 1.4 Å, Si at 2.2 Å, which ranks 0.42 J/m² behind: electron barrier 1.82 eV, hole barrier 3.81 eV, dipole +1.29 eV and work of separation 1.39 J/m², with a bare work function of 4.54 eV for TaSi₂ and Si–O nearest across (its joined cell's furthest atom, of O, moved 0.64 Å)"], "bonding": "shortest distance across 1.74 Å (Si–O, the film's atom first); contacts within 1.17 times their covalent radii and 0.7 Å of both atoms' shortest: Si–O 1.1 per nm² at 1.74 Å, Ta–O 4.3 per nm² at 1.97–2.09 Å, Si–Ca 2.2 per nm² at 2.99–3.10 Å, Si–Zr 3.3 per nm² at 3.00–3.16 Å", "structure": {"cell_A": [[0.0, 7.999, 0.0], [-11.531, 0.0, 0.0], [0.0, 0.0, 44.8]], "symbols": "O O O Ca Zr Zr Ca O O O O O O Ca Zr Zr Ca O O O O O O Ca Zr Zr Ca O O O O O O Ca Zr Zr Ca O O O O O O Ca Zr Zr Ca O O O O O O Ca Zr Zr Ca O O O O O O Ca Zr Zr Ca O O O O O O Ca Zr Zr Ca O O O O O O Ca Zr Zr Ca O O O O O O Ca Zr Zr Ca O O O O O O Ca Zr Zr Ca O O O O O O Ca Zr Zr Ca O O O O O O Ca Zr Zr Ca O O O O O O Ca Zr Zr Ca O O O Si Si Si Ta Ta Si Si Si Ta Si Si Si Ta Ta Si Si Si Ta Si Si Si Ta Ta Si Si Si Ta Si Si Si Ta Ta Si Si Si Ta Si Si Si Ta Ta Si Si Si Ta Si Si Si Ta Ta Si Si Si Ta Si Si Si Ta Ta Si Si Si Ta Si Si Si Ta Ta Si Si Si Ta Si Si Si Ta Ta Si Si Si Ta", "substrate_atoms": 140, "positions_from_the_learned_potential_A": [[-3.74, 3.94, 6.78], [-3.74, 0.07, 6.78], [-5.99, 6.0, 6.97], [-2.65, 2.0, 7.5], [-5.49, 7.93, 7.61], [-5.49, 4.07, 7.61], [-2.59, 6.0, 7.29], [-0.27, 2.0, 7.57], [-1.67, 4.37, 8.71], [-1.67, 7.63, 8.71], [-4.74, 4.34, 9.41], [-4.74, 7.65, 9.41], [-3.17, 2.0, 9.74], [-0.32, 6.0, 10.33], [-2.84, 0.0, 10.34], [-2.84, 4.0, 10.34], [-5.44, 2.0, 10.5], [-2.64, 6.0, 10.96], [-1.18, 3.51, 11.5], [-1.18, 0.49, 11.5], [-4.03, 3.55, 12.06], [-4.03, 0.45, 12.06], [-5.53, 6.0, 12.56], [-2.58, 2.0, 13.08], [-5.77, 0.0, 13.16], [-5.77, 4.0, 13.16], [-3.18, 6.0, 13.23], [-0.24, 2.0, 13.76], [-1.73, 4.45, 14.26], [-1.73, 7.54, 14.26], [-4.61, 4.45, 14.85], [-4.61, 7.54, 14.85], [-3.12, 2.0, 15.35], [-0.3, 6.0, 15.87], [-2.88, 0.0, 15.95], [-2.88, 4.0, 15.95], [-5.46, 2.0, 16.02], [-2.64, 6.0, 16.54], [-1.15, 3.55, 17.04], [-1.15, 0.45, 17.04], [-4.03, 3.55, 17.63], [-4.03, 0.45, 17.63], [-5.53, 6.0, 18.13], [-2.58, 2.0, 18.66], [-5.77, 0.0, 18.73], [-5.77, 4.0, 18.73], [-3.18, 6.0, 18.81], [-0.24, 2.0, 19.33], [-1.73, 4.45, 19.83], [-1.73, 7.54, 19.83], [-4.59, 4.47, 20.43], [-4.57, 7.52, 20.42], [-3.08, 2.0, 20.92], [-0.28, 5.94, 21.43], [-2.89, 0.01, 21.47], [-2.9, 4.02, 21.54], [-5.5, 2.09, 21.62], [-2.55, 6.02, 22.13], [-1.05, 3.63, 22.64], [-1.16, 0.57, 22.72], [-4.09, 3.43, 23.1], [-3.97, 0.39, 23.24], [-5.26, 6.02, 23.7], [-2.7, 1.9, 24.29], [-5.81, 0.03, 24.18], [-5.73, 4.02, 24.33], [-3.08, 6.3, 24.34], [-11.46, 2.07, 24.98], [-2.27, 4.1, 24.97], [-1.81, 7.93, 25.37], [-9.5, 3.94, 6.78], [-9.5, 0.07, 6.78], [-0.22, 6.0, 6.97], [-8.42, 2.0, 7.5], [-11.25, 7.93, 7.61], [-11.25, 4.07, 7.61], [-8.36, 6.0, 7.29], [-6.04, 2.0, 7.57], [-7.44, 4.37, 8.71], [-7.44, 7.63, 8.71], [-10.5, 4.34, 9.41], [-10.5, 7.65, 9.41], [-8.93, 2.0, 9.74], [-6.08, 6.0, 10.33], [-8.61, 0.0, 10.34], [-8.61, 4.0, 10.34], [-11.21, 2.0, 10.5], [-8.41, 6.0, 10.96], [-6.94, 3.51, 11.5], [-6.94, 0.49, 11.5], [-9.8, 3.55, 12.06], [-9.8, 0.45, 12.06], [-11.29, 6.0, 12.56], [-8.35, 2.0, 13.08], [0.0, 0.0, 13.16], [0.0, 4.0, 13.16], [-8.95, 6.0, 13.23], [-6.0, 2.0, 13.76], [-7.5, 4.45, 14.26], [-7.5, 7.54, 14.26], [-10.38, 4.45, 14.85], [-10.38, 7.54, 14.85], [-8.89, 2.0, 15.35], [-6.07, 6.0, 15.87], [-8.65, 0.0, 15.95], [-8.65, 4.0, 15.95], [-11.23, 2.0, 16.02], [-8.41, 6.0, 16.54], [-6.92, 3.55, 17.04], [-6.92, 0.45, 17.04], [-9.8, 3.55, 17.63], [-9.8, 0.45, 17.63], [-11.29, 6.0, 18.13], [-8.35, 2.0, 18.66], [0.0, 0.0, 18.73], [0.0, 4.0, 18.73], [-8.95, 6.0, 18.81], [-6.0, 2.0, 19.33], [-7.5, 4.45, 19.83], [-7.5, 7.54, 19.83], [-10.4, 4.41, 20.46], [-10.4, 7.55, 20.43], [-8.89, 2.02, 20.98], [-6.06, 6.0, 21.48], [-8.64, 8.0, 21.47], [-8.64, 4.01, 21.52], [-11.25, 2.05, 21.57], [-8.48, 6.02, 22.02], [-6.88, 3.79, 22.58], [-6.81, 0.28, 22.4], [-9.78, 3.72, 23.38], [-9.83, 0.44, 23.2], [-11.32, 6.03, 23.81], [-8.5, 1.91, 24.34], [-11.52, 7.99, 24.26], [-0.15, 4.07, 24.41], [-8.89, 5.86, 24.21], [-6.19, 2.01, 24.43], [-7.13, 4.98, 25.33], [-7.63, 7.59, 25.02], [-4.69, 7.54, 38.02], [-1.5, 0.51, 38.01], [-3.09, 4.02, 37.58], [-2.72, 6.44, 36.85], [-3.46, 1.6, 36.85], [-1.17, 2.69, 36.23], [-1.55, 0.27, 35.42], [-4.63, 7.77, 35.42], [-10.78, 1.36, 34.8], [-2.82, 6.48, 34.14], [-3.36, 1.57, 34.14], [-1.17, 2.69, 33.53], [-4.69, 7.81, 32.76], [-1.49, 0.23, 32.76], [-10.78, 1.36, 32.05], [-3.45, 1.59, 31.32], [-2.73, 6.44, 31.33], [-1.17, 2.7, 30.74], [-4.74, 7.81, 30.01], [-1.46, 0.22, 30.02], [-3.1, 4.02, 29.49], [-2.76, 6.46, 28.59], [-3.45, 1.54, 28.59], [-1.21, 2.73, 28.05], [-1.45, 0.12, 27.06], [-4.82, 7.81, 27.04], [-10.8, 1.58, 26.84], [-8.53, 2.21, 38.02], [-5.34, 3.18, 38.01], [-6.93, 6.69, 37.58], [-6.57, 1.11, 36.85], [-7.31, 4.27, 36.85], [-5.01, 5.36, 36.23], [-5.4, 2.94, 35.42], [-8.47, 2.44, 35.42], [-3.09, 4.02, 34.8], [-6.67, 1.15, 34.14], [-7.2, 4.23, 34.14], [-5.01, 5.36, 33.53], [-8.54, 2.48, 32.76], [-5.33, 2.9, 32.76], [-3.09, 4.02, 32.04], [-7.29, 4.27, 31.36], [-6.57, 1.11, 31.33], [-5.01, 5.36, 30.74], [-8.57, 2.49, 30.06], [-5.28, 2.89, 30.03], [-6.94, 6.69, 29.43], [-6.58, 1.16, 28.64], [-7.25, 4.22, 28.7], [-5.02, 5.34, 27.87], [-5.21, 2.96, 27.18], [-8.54, 2.5, 27.29], [-2.97, 4.07, 26.79], [-0.84, 4.87, 38.02], [-9.18, 5.85, 38.01], [-10.78, 1.36, 37.58], [-10.41, 3.78, 36.85], [-11.15, 6.94, 36.85], [-8.86, 0.02, 36.23], [-9.24, 5.6, 35.42], [-0.79, 5.11, 35.42], [-6.94, 6.69, 34.8], [-10.51, 3.82, 34.14], [-11.05, 6.9, 34.14], [-8.86, 0.03, 33.53], [-0.85, 5.15, 32.76], [-9.18, 5.57, 32.76], [-6.93, 6.69, 32.04], [-11.14, 6.94, 31.35], [-10.42, 3.78, 31.37], [-8.85, 0.02, 30.75], [-0.88, 5.18, 30.03], [-9.12, 5.56, 30.05], [-10.78, 1.35, 29.51], [-10.45, 3.77, 28.71], [-11.09, 6.96, 28.66], [-8.87, 0.08, 27.88], [-9.24, 5.5, 27.32], [-0.69, 5.22, 27.21], [-7.06, 6.56, 26.67]], "relaxed_positions_A": [[-3.74, 3.94, 6.78], [-3.74, 0.07, 6.78], [-5.99, 6.0, 6.97], [-2.65, 2.0, 7.5], [-5.49, 7.93, 7.61], [-5.49, 4.07, 7.61], [-2.59, 6.0, 7.29], [-0.27, 2.0, 7.57], [-1.67, 4.37, 8.71], [-1.67, 7.63, 8.71], [-4.74, 4.34, 9.41], [-4.74, 7.65, 9.41], [-3.17, 2.0, 9.74], [-0.32, 6.0, 10.33], [-2.84, 0.0, 10.34], [-2.84, 4.0, 10.34], [-5.44, 2.0, 10.5], [-2.64, 6.0, 10.96], [-1.18, 3.51, 11.5], [-1.18, 0.49, 11.5], [-4.03, 3.55, 12.06], [-4.03, 0.45, 12.06], [-5.53, 6.0, 12.56], [-2.58, 2.0, 13.08], [-5.77, 0.0, 13.16], [-5.77, 4.0, 13.16], [-3.18, 6.0, 13.23], [-0.24, 2.0, 13.76], [-1.73, 4.45, 14.26], [-1.73, 7.54, 14.26], [-4.61, 4.45, 14.85], [-4.61, 7.54, 14.85], [-3.12, 2.0, 15.35], [-0.3, 6.0, 15.87], [-2.88, 0.0, 15.95], [-2.88, 4.0, 15.95], [-5.46, 2.0, 16.02], [-2.64, 6.0, 16.54], [-1.15, 3.55, 17.04], [-1.15, 0.45, 17.04], [-4.03, 3.55, 17.63], [-4.03, 0.45, 17.63], [-5.53, 6.0, 18.13], [-2.58, 2.0, 18.66], [-5.77, 0.0, 18.73], [-5.77, 4.0, 18.73], [-3.18, 6.0, 18.81], [-0.24, 2.0, 19.33], [-1.73, 4.45, 19.83], [-1.73, 7.54, 19.83], [-4.58, 4.47, 20.4], [-4.57, 7.51, 20.39], [-3.06, 2.0, 20.92], [-0.27, 5.94, 21.45], [-2.9, 0.01, 21.47], [-2.89, 4.03, 21.56], [-5.49, 2.1, 21.63], [-2.55, 6.02, 22.13], [-1.07, 3.61, 22.65], [-1.14, 0.53, 22.7], [-4.1, 3.41, 23.07], [-3.96, 0.39, 23.24], [-5.26, 6.02, 23.66], [-2.7, 1.93, 24.27], [-5.83, 0.04, 24.16], [-5.73, 4.04, 24.29], [-3.09, 6.33, 24.37], [-11.45, 2.06, 24.98], [-2.31, 4.12, 24.93], [-1.81, 7.98, 25.4], [-9.5, 3.94, 6.78], [-9.5, 0.07, 6.78], [-0.22, 6.0, 6.97], [-8.42, 2.0, 7.5], [-11.25, 7.93, 7.61], [-11.25, 4.07, 7.61], [-8.36, 6.0, 7.29], [-6.04, 2.0, 7.57], [-7.44, 4.37, 8.71], [-7.44, 7.63, 8.71], [-10.5, 4.34, 9.41], [-10.5, 7.65, 9.41], [-8.93, 2.0, 9.74], [-6.08, 6.0, 10.33], [-8.61, 0.0, 10.34], [-8.61, 4.0, 10.34], [-11.21, 2.0, 10.5], [-8.41, 6.0, 10.96], [-6.94, 3.51, 11.5], [-6.94, 0.49, 11.5], [-9.8, 3.55, 12.06], [-9.8, 0.45, 12.06], [-11.29, 6.0, 12.56], [-8.35, 2.0, 13.08], [0.0, 0.0, 13.16], [0.0, 4.0, 13.16], [-8.95, 6.0, 13.23], [-6.0, 2.0, 13.76], [-7.5, 4.45, 14.26], [-7.5, 7.54, 14.26], [-10.38, 4.45, 14.85], [-10.38, 7.54, 14.85], [-8.89, 2.0, 15.35], [-6.07, 6.0, 15.87], [-8.65, 0.0, 15.95], [-8.65, 4.0, 15.95], [-11.23, 2.0, 16.02], [-8.41, 6.0, 16.54], [-6.92, 3.55, 17.04], [-6.92, 0.45, 17.04], [-9.8, 3.55, 17.63], [-9.8, 0.45, 17.63], [-11.29, 6.0, 18.13], [-8.35, 2.0, 18.66], [0.0, 0.0, 18.73], [0.0, 4.0, 18.73], [-8.95, 6.0, 18.81], [-6.0, 2.0, 19.33], [-7.5, 4.45, 19.83], [-7.5, 7.54, 19.83], [-10.4, 4.41, 20.44], [-10.39, 7.54, 20.41], [-8.9, 2.02, 20.96], [-6.07, 5.99, 21.46], [-8.64, 8.0, 21.49], [-8.66, 4.0, 21.54], [-11.25, 2.07, 21.59], [-8.5, 6.02, 22.02], [-6.87, 3.8, 22.56], [-6.79, 0.27, 22.37], [-9.79, 3.72, 23.36], [-9.81, 0.43, 23.23], [-11.35, 6.03, 23.83], [-8.5, 1.93, 24.41], [-11.54, 8.0, 24.26], [-0.18, 4.09, 24.45], [-8.9, 5.85, 24.23], [-6.19, 2.01, 24.41], [-7.13, 4.94, 25.35], [-7.6, 7.56, 25.03], [-4.69, 7.56, 38.11], [-1.5, 0.54, 38.11], [-3.1, 4.04, 37.67], [-2.73, 6.47, 36.94], [-3.47, 1.63, 36.94], [-1.17, 2.71, 36.32], [-1.56, 0.29, 35.51], [-4.63, 7.8, 35.51], [-10.78, 1.38, 34.89], [-2.83, 6.5, 34.23], [-3.37, 1.59, 34.23], [-1.17, 2.72, 33.62], [-4.7, 7.84, 32.85], [-1.5, 0.26, 32.85], [-10.79, 1.37, 32.13], [-3.46, 1.61, 31.39], [-2.74, 6.47, 31.4], [-1.17, 2.72, 30.82], [-4.76, 7.84, 30.06], [-1.46, 0.24, 30.09], [-3.09, 4.04, 29.53], [-2.76, 6.49, 28.65], [-3.43, 1.56, 28.67], [-1.22, 2.76, 28.07], [-1.45, 0.12, 27.1], [-4.84, 7.81, 27.07], [-10.82, 1.61, 26.87], [-8.54, 2.23, 38.11], [-5.35, 3.2, 38.11], [-6.94, 6.71, 37.67], [-6.57, 1.13, 36.94], [-7.31, 4.29, 36.94], [-5.02, 5.38, 36.32], [-5.4, 2.96, 35.51], [-8.48, 2.46, 35.51], [-3.1, 4.05, 34.89], [-6.67, 1.17, 34.23], [-7.21, 4.26, 34.23], [-5.02, 5.38, 33.62], [-8.54, 2.51, 32.85], [-5.34, 2.92, 32.85], [-3.1, 4.05, 32.11], [-7.3, 4.29, 31.42], [-6.57, 1.14, 31.38], [-5.03, 5.38, 30.78], [-8.58, 2.51, 30.12], [-5.27, 2.91, 30.08], [-6.96, 6.73, 29.47], [-6.6, 1.2, 28.67], [-7.25, 4.26, 28.75], [-5.0, 5.38, 27.86], [-5.16, 2.93, 27.19], [-8.6, 2.53, 27.33], [-2.96, 4.09, 26.78], [-0.85, 4.9, 38.11], [-9.19, 5.87, 38.11], [-10.78, 1.38, 37.67], [-10.42, 3.8, 36.94], [-11.15, 6.96, 36.94], [-8.86, 0.05, 36.32], [-9.25, 5.63, 35.51], [-0.79, 5.13, 35.51], [-6.94, 6.71, 34.89], [-10.52, 3.84, 34.23], [-11.05, 6.92, 34.23], [-8.86, 0.05, 33.62], [-0.85, 5.17, 32.85], [-9.18, 5.59, 32.85], [-6.94, 6.71, 32.1], [-11.15, 6.96, 31.41], [-10.42, 3.81, 31.45], [-8.86, 0.04, 30.81], [-0.9, 5.2, 30.11], [-9.13, 5.59, 30.1], [-10.79, 1.36, 29.56], [-10.47, 3.79, 28.79], [-11.11, 6.96, 28.7], [-8.89, 0.07, 27.86], [-9.29, 5.52, 27.29], [-0.68, 5.17, 27.21], [-7.07, 6.54, 26.69]], "largest_force_eV_per_A": 0.062}, "run_times": ["structure search with the learned potential PET-MAD and D3 (221 atoms): 597 s on 16 vCPUs (AMD EPYC).", "r²SCAN+rVV10 potentials and edges of a bulk crystal in our DFT code (20 atoms): 6 s on 16 vCPUs (AMD EPYC).", "HSE06 band edges of a bulk crystal in our DFT code (20 atoms): 22 s on 60 vCPUs (AMD EPYC).", "r²SCAN+rVV10 relaxation of a slab in our DFT code, 5 runs (81 to 221 atoms): 86 to 722 s each on 16 vCPUs (AMD EPYC, Intel Xeon).", "r²SCAN+rVV10 single point of a slab in our DFT code, 2 runs (221 atoms): 210 to 277 s each on 60 vCPUs (AMD EPYC).", "r²SCAN+rVV10 single point of a slab in our DFT code, 3 runs (81 to 140 atoms): 94 to 189 s each on 16 vCPUs (AMD EPYC, Intel Xeon)."]}